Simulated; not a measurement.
{"material": "Pnma CaSc₂O₄(001) on P-4m2 InGaSb₂(112) [zincblende (110)]", "family": "junctions of semiconductors and insulators", "design": {"substrate": "InGaSb2", "film": "CaSc2O4", "fit": 1}, "method": "One abrupt interface between two stoichiometric slabs in vacuum, at 0 K, with the film strained to the substrate. Indices are on the axes of each space group's standard setting. Each crystal was relaxed beforehand in r²SCAN+rVV10 in VASP. The learned potential PET-MAD ranked its faces and endings, and with D3 chose the arrangement, and but for magnetic metals and some other magnets set the film's thinning and inner displacements and each slab's far face, which DFT holds as they are. r²SCAN+rVV10 in our DFT code (PAW, 480 eV, dipole correction) relaxed up to 6 Å on each side of the interface, and the same atoms of each slab alone, for up to three pairs of endings. The values are those of the pair with the highest work of separation less the cost of its two cuts, which is the potential's less what the bare slabs gain in DFT. Band edges are those of the unstrained bulk crystals in HSE06, plus any spin–orbit shift from r²SCAN in VASP, lined up by the atoms' potentials in each slab's middle, and followed to the interface along any field there.", "check_against_measurements": {"summary": "The valence offsets were compared with published measurements on 103 pairs, whatever face was measured, and the conduction offsets on 40, many of them derived from measured gaps. They were 0.91 and 0.93 eV off (root mean square). Half of the valence offsets were within 0.38 eV, but 19 missed by over 1 eV, and the worst by 3.9 eV. Sorted afterwards, those with a face that is said to be made neutral by a partly filled plane, or with a warning of a field, did no better than predicting no change, and those with a gap of over 6 eV were about 1.2 eV off. The work and the dipole are unchecked. About a fifth of the library was added after this comparison: most of its magnets, ordered alloys and semimetals, every crystal of over 24 atoms, and those with Pr, Nd or a noble gas.", "properties": {"valence offset": {"bar": "missed, with a mean error in a change of 0.92 eV, against a bar of 0.35 and 1.76 for predicting no change", "least_change_taken_as_resolved": "0.95 eV"}, "conduction offset": {"bar": "missed, with a mean error in a change of 0.70 eV, against a bar of 0.35 and 1.42 for predicting no change", "least_change_taken_as_resolved": "0.95 eV"}}}, "warnings": ["InGaSb₂ is a small ordered cell, which stands for a crystal whose mixed atoms are usually disordered. Its gap and band edges may differ from a random one's by a few tenths of an eV.", "Only those faces of CaSc₂O₄ that have small cells were tried, so it may have one of lower energy.", "Nothing tests how far the two crystals would react in time, or whether this interface could be grown. Other faces, endings or oxygen contents can give very different values."], "caution": "Some of these results are doubtful; see the notes after them.", "substrate": {"formula": "InGaSb2", "space_group": "P-4m2", "lattice_lengths_A": [4.445, 4.445, 6.388], "face": "(112)", "cells_in_the_ending": 1, "outer_planes_before_relaxing": "InGaSb₂, InGaSb₂ at 2.3 Å", "on_the_relaxed_bare_face": "each element's outermost atom lies at a depth of 0.0 Å for Sb, 0.8 Å for In and 0.9 Å for Ga", "hse06_gap_eV": 0.11, "r2scan_rvv10_gap_without_spin_orbit_coupling_eV": 0.06, "spin_orbit_coupling_included": true, "bare_ionisation_energy_eV": 4.49, "bare_electron_affinity_eV": 4.38}, "film": {"formula": "CaSc2O4", "space_group": "Pnma", "lattice_lengths_A": [9.422, 3.139, 11.103], "face": "(001)", "cells_in_the_ending": 1, "outer_planes_before_relaxing": "O, CaO at 0.6 Å, Sc₂ at 1.2 Å, O at 1.6 Å", "on_the_relaxed_bare_face": "each element's outermost atom lies at a depth of 0.0 Å for O, 0.8 Å for Ca and 0.9 Å for Sc", "note": "The lattice lengths are the unstrained crystal's, and the bare levels the strained film's.", "hse06_gap_eV": 5.2, "r2scan_rvv10_gap_without_spin_orbit_coupling_eV": 3.99, "spin_orbit_coupling_included": false, "bare_ionisation_energy_eV": 7.18, "bare_electron_affinity_eV": 1.98}, "fit": "2 cells of CaSc₂O₄(001) on 1 of InGaSb₂(112), with [010] along [1-10], in 56.3 Å² and 152 atoms; the film is strained by +0.1% and −4.9% in the plane and +1.5% along its normal", "values": {"valence_offset_eV": -3.41, "conduction_offset_eV": 1.68, "work_of_separation_J_per_m2": 0.64, "shortest_distance_across_A": 2.21, "interface_dipole_eV": -0.72, "alignment": "straddling (type I), with the lower conduction edge in InGaSb₂ and the higher valence edge in InGaSb₂"}, "standard_errors": {}, "definitions": {"valence_offset_eV": "The film's valence edge less the substrate's.", "conduction_offset_eV": "The film's conduction edge less the substrate's.", "work_of_separation_J_per_m2": "The energy to part the interface into two relaxed slabs, with the film still strained.", "shortest_distance_across_A": "The shortest distance between an atom of the substrate and one of the film.", "interface_dipole_eV": "How far joining raises the film's levels against the substrate's, from where a common vacuum level puts them."}, "search": ["the learned potential PET-MAD, with D3's dispersion, relaxed 32 placings, and has a work of separation of 0.72 J/m² for this one", "InGaSb₂ ends, before relaxing and in one cell of its face, in InGaSb₂, InGaSb₂ at 2.3 Å", "CaSc₂O₄ ends, before relaxing and in one cell of its face, in O, CaO at 0.6 Å, Sc₂ at 1.2 Å, O at 1.6 Å", "InGaSb₂'s indices are on its ordered cell's axes, and its (112) is the (110) face of its parent zincblende"], "other_endings": [], "bonding": "shortest distance across 2.21 Å (O–In, the film's atom first); contacts within 1.17 times their covalent radii and 0.7 Å of both atoms' shortest: O–In 1.8 per nm² at 2.21 Å, Ca–Sb 3.6 per nm² at 3.21–3.41 Å", "structure": {"cell_A": [[6.286, 0.0, 0.0], [0.0, 8.962, 0.0], [0.0, 0.0, 57.6]], "symbols": "Sb In Ga Sb Sb In Ga Sb Sb In Ga Sb Sb In Ga Sb Sb In Ga Sb Sb In Ga Sb Sb In Ga Sb Sb In Ga Sb Sb In Ga Sb Sb In Ga Sb O O Ca Sc Sc O O O O Sc Sc Ca O O O O Ca Sc Sc O O O O Sc Sc Ca O O O O Ca Sc Sc O O O O Sc Sc Ca O O O O Ca Sc Sc O O O O Sc Sc Ca O O O O Ca Sc Sc O O O O Sc Sc Ca O O O O Ca Sc Sc O O O O Sc Sc Ca O O O O Ca Sc Sc O O O O Sc Sc Ca O O O O Ca Sc Sc O O O O Sc Sc Ca O O", "substrate_atoms": 40, "positions_from_the_learned_potential_A": [[1.5, 8.56, 6.69], [2.68, 1.99, 7.53], [2.7, 6.4, 7.59], [1.28, 4.32, 6.84], [4.77, 6.37, 9.22], [0.08, 8.69, 9.16], [0.04, 4.2, 9.21], [4.76, 2.04, 9.37], [1.57, 4.15, 11.42], [3.14, 6.47, 11.5], [3.14, 1.99, 11.5], [1.57, 8.79, 11.58], [4.71, 1.94, 13.66], [0.0, 4.26, 13.74], [0.0, 8.74, 13.74], [4.71, 6.58, 13.82], [1.57, 8.7, 15.9], [3.14, 2.06, 15.98], [3.14, 6.54, 15.98], [1.57, 4.38, 16.06], [4.71, 6.5, 18.14], [0.0, 8.82, 18.22], [0.0, 4.34, 18.22], [4.71, 2.17, 18.3], [1.57, 4.29, 20.38], [3.14, 6.61, 20.46], [3.14, 2.13, 20.46], [1.57, 8.93, 20.54], [4.68, 2.04, 22.65], [6.26, 4.35, 22.68], [0.04, 8.89, 22.75], [4.76, 6.73, 22.72], [1.52, 8.77, 24.99], [3.17, 2.09, 25.05], [3.21, 6.73, 24.87], [1.71, 4.5, 24.88], [4.35, 6.44, 27.22], [6.02, 8.7, 27.25], [5.94, 4.54, 26.47], [4.82, 2.34, 27.33], [3.48, 4.41, 50.91], [1.91, 1.62, 50.49], [3.48, 6.43, 50.12], [3.48, 0.7, 49.71], [1.91, 3.58, 50.03], [1.91, 8.06, 49.67], [1.91, 5.43, 48.7], [3.48, 2.92, 48.46], [3.48, 0.28, 47.72], [3.48, 4.74, 47.4], [1.91, 7.83, 47.42], [1.91, 1.89, 46.9], [3.48, 6.67, 46.62], [1.91, 4.19, 46.19], [1.91, 8.67, 45.45], [3.48, 2.17, 45.0], [1.91, 6.33, 44.77], [1.91, 3.36, 44.25], [3.48, 0.26, 44.24], [3.48, 4.74, 43.89], [3.48, 7.38, 43.23], [1.91, 0.74, 42.81], [1.91, 3.38, 42.15], [1.91, 7.87, 41.8], [3.48, 4.77, 41.79], [3.48, 1.79, 41.27], [1.91, 5.96, 41.03], [3.48, 8.42, 40.59], [3.48, 3.94, 39.82], [1.91, 1.48, 39.37], [3.48, 6.28, 39.13], [3.48, 0.28, 38.62], [1.91, 3.39, 38.6], [1.91, 7.86, 38.26], [1.91, 5.23, 37.59], [3.48, 2.9, 37.18], [3.48, 0.26, 36.51], [3.48, 4.74, 36.17], [1.91, 7.84, 36.16], [1.91, 1.85, 35.64], [3.48, 6.65, 35.4], [1.91, 4.19, 34.95], [1.91, 8.68, 34.2], [3.48, 2.19, 33.74], [1.92, 6.36, 33.52], [1.91, 3.35, 32.99], [3.48, 0.26, 33.01], [3.47, 4.76, 32.66], [3.48, 7.42, 31.96], [1.88, 0.87, 31.63], [1.89, 3.5, 30.75], [1.93, 7.98, 30.44], [3.49, 5.05, 30.66], [3.48, 1.88, 30.21], [1.91, 6.04, 29.94], [3.48, 8.75, 29.49], [0.34, 4.41, 50.91], [5.05, 1.62, 50.49], [0.34, 6.43, 50.12], [0.34, 0.7, 49.71], [5.06, 3.58, 50.03], [5.05, 8.06, 49.67], [5.05, 5.43, 48.7], [0.34, 2.92, 48.46], [0.34, 0.28, 47.72], [0.34, 4.74, 47.4], [5.05, 7.83, 47.42], [5.05, 1.89, 46.9], [0.34, 6.67, 46.62], [5.05, 4.19, 46.19], [5.05, 8.67, 45.45], [0.34, 2.17, 45.0], [5.05, 6.33, 44.77], [5.05, 3.36, 44.25], [0.34, 0.26, 44.24], [0.34, 4.74, 43.89], [0.34, 7.38, 43.23], [5.05, 0.74, 42.81], [5.05, 3.38, 42.15], [5.05, 7.87, 41.8], [0.34, 4.77, 41.79], [0.34, 1.79, 41.27], [5.05, 5.96, 41.03], [0.34, 8.42, 40.59], [0.34, 3.94, 39.82], [5.05, 1.48, 39.37], [0.34, 6.28, 39.13], [0.34, 0.28, 38.62], [5.05, 3.39, 38.6], [5.05, 7.86, 38.26], [5.05, 5.23, 37.59], [0.34, 2.9, 37.18], [0.34, 0.26, 36.51], [0.34, 4.74, 36.17], [5.05, 7.84, 36.16], [5.05, 1.85, 35.64], [0.34, 6.65, 35.4], [5.05, 4.19, 34.95], [5.05, 8.67, 34.2], [0.34, 2.19, 33.75], [5.05, 6.36, 33.51], [5.05, 3.36, 32.99], [0.34, 0.26, 33.0], [0.35, 4.77, 32.71], [0.35, 7.41, 31.95], [5.07, 0.86, 31.64], [5.07, 3.51, 30.84], [5.02, 7.98, 30.49], [0.36, 5.08, 30.72], [0.31, 1.9, 30.19], [5.07, 6.04, 30.03], [0.34, 8.74, 29.33]], "relaxed_positions_A": [[1.5, 8.56, 6.69], [2.68, 1.99, 7.53], [2.7, 6.4, 7.59], [1.28, 4.32, 6.84], [4.77, 6.37, 9.22], [0.08, 8.69, 9.16], [0.04, 4.2, 9.21], [4.76, 2.04, 9.37], [1.57, 4.15, 11.42], [3.14, 6.47, 11.5], [3.14, 1.99, 11.5], [1.57, 8.79, 11.58], [4.71, 1.94, 13.66], [0.0, 4.26, 13.74], [0.0, 8.74, 13.74], [4.71, 6.58, 13.82], [1.57, 8.7, 15.9], [3.14, 2.06, 15.98], [3.14, 6.54, 15.98], [1.57, 4.38, 16.06], [4.71, 6.5, 18.14], [0.0, 8.82, 18.22], [0.0, 4.34, 18.22], [4.71, 2.17, 18.3], [1.57, 4.29, 20.38], [3.14, 6.61, 20.46], [3.14, 2.13, 20.46], [1.57, 8.93, 20.54], [4.66, 2.02, 22.67], [6.24, 4.33, 22.67], [0.05, 8.9, 22.74], [4.78, 6.73, 22.71], [1.5, 8.74, 25.01], [3.13, 2.06, 25.04], [3.22, 6.71, 24.83], [1.7, 4.49, 24.87], [4.28, 6.41, 27.21], [5.96, 8.68, 27.25], [5.94, 4.56, 26.46], [4.81, 2.35, 27.32], [3.48, 4.44, 50.93], [1.9, 1.65, 50.51], [3.48, 6.46, 50.14], [3.47, 0.73, 49.73], [1.91, 3.61, 50.05], [1.9, 8.09, 49.69], [1.9, 5.46, 48.72], [3.47, 2.95, 48.48], [3.47, 0.31, 47.74], [3.47, 4.77, 47.42], [1.9, 7.86, 47.44], [1.9, 1.92, 46.92], [3.48, 6.7, 46.64], [1.9, 4.22, 46.21], [1.9, 8.7, 45.47], [3.48, 2.2, 45.02], [1.9, 6.36, 44.79], [1.9, 3.39, 44.27], [3.48, 0.29, 44.26], [3.48, 4.77, 43.91], [3.48, 7.41, 43.25], [1.9, 0.77, 42.83], [1.9, 3.41, 42.17], [1.9, 7.9, 41.82], [3.47, 4.79, 41.81], [3.48, 1.82, 41.29], [1.9, 5.99, 41.05], [3.48, 8.45, 40.61], [3.47, 3.97, 39.84], [1.9, 1.51, 39.39], [3.47, 6.31, 39.15], [3.47, 0.31, 38.64], [1.9, 3.42, 38.62], [1.9, 7.89, 38.28], [1.9, 5.26, 37.61], [3.47, 2.93, 37.2], [3.47, 0.29, 36.53], [3.47, 4.77, 36.19], [1.9, 7.87, 36.18], [1.9, 1.88, 35.66], [3.47, 6.68, 35.42], [1.9, 4.22, 34.97], [1.91, 8.72, 34.24], [3.47, 2.22, 33.77], [1.91, 6.39, 33.53], [1.9, 3.37, 33.0], [3.47, 0.29, 33.04], [3.46, 4.78, 32.66], [3.47, 7.45, 32.02], [1.88, 0.88, 31.66], [1.88, 3.48, 30.77], [1.92, 7.98, 30.48], [3.48, 5.0, 30.64], [3.48, 1.86, 30.21], [1.9, 6.04, 30.02], [3.48, 8.74, 29.53], [0.33, 4.44, 50.93], [5.05, 1.65, 50.51], [0.33, 6.46, 50.14], [0.33, 0.73, 49.73], [5.05, 3.61, 50.05], [5.05, 8.09, 49.69], [5.05, 5.46, 48.72], [0.33, 2.95, 48.48], [0.33, 0.31, 47.74], [0.33, 4.77, 47.42], [5.05, 7.86, 47.44], [5.05, 1.92, 46.92], [0.33, 6.7, 46.64], [5.05, 4.22, 46.21], [5.05, 8.7, 45.47], [0.33, 2.2, 45.02], [5.05, 6.36, 44.79], [5.05, 3.39, 44.27], [0.33, 0.29, 44.26], [0.33, 4.77, 43.91], [0.33, 7.41, 43.25], [5.05, 0.77, 42.83], [5.05, 3.41, 42.17], [5.05, 7.9, 41.82], [0.33, 4.79, 41.81], [0.33, 1.82, 41.29], [5.05, 5.99, 41.05], [0.33, 8.45, 40.61], [0.33, 3.97, 39.84], [5.04, 1.51, 39.39], [0.33, 6.31, 39.15], [0.33, 0.31, 38.64], [5.04, 3.42, 38.62], [5.05, 7.89, 38.28], [5.04, 5.26, 37.61], [0.33, 2.93, 37.2], [0.33, 0.29, 36.53], [0.33, 4.77, 36.19], [5.05, 7.87, 36.18], [5.05, 1.88, 35.66], [0.33, 6.68, 35.42], [5.05, 4.22, 34.97], [5.04, 8.72, 34.24], [0.33, 2.22, 33.78], [5.04, 6.39, 33.52], [5.05, 3.37, 33.01], [0.34, 0.29, 33.03], [0.35, 4.79, 32.71], [0.34, 7.45, 32.0], [5.06, 0.88, 31.67], [5.06, 3.49, 30.85], [5.02, 7.99, 30.54], [0.34, 5.04, 30.72], [0.3, 1.88, 30.19], [5.06, 6.05, 30.1], [0.32, 8.73, 29.36]], "largest_force_eV_per_A": 0.051}, "notes_on_the_results": {"warnings": ["r²SCAN inverts InGaSb₂'s bands, at least with spin–orbit coupling, so its shifts are those of its p and s levels at Γ, which were told apart once beforehand. Its edges are less sure for that.", "In the slab of CaSc₂O₄, the elements' potentials have shifted from the bulk's by amounts that differ by 0.27 eV, and their mean places its edges."]}, "run_times": ["structure search with the learned potential PET-MAD and D3 (152 atoms): 241 s on 16 vCPUs (AMD EPYC).", "r²SCAN+rVV10 potentials and edges of a bulk crystal in our DFT code, 2 runs (4 to 28 atoms): 4 to 17 s each on 16 vCPUs (AMD EPYC, Intel Xeon).", "HSE06 band edges of a bulk crystal in our DFT code (4 atoms): 6 s on 16 vCPUs (AMD EPYC).", "HSE06 band edges of a bulk crystal in our DFT code (28 atoms): 17 s on 60 vCPUs (AMD EPYC).", "r²SCAN+rVV10 relaxation of a slab in our DFT code, 3 runs (40 to 152 atoms): 45 to 910 s each on 16 vCPUs (AMD EPYC).", "r²SCAN+rVV10 single point of a slab in our DFT code, 3 runs (40 to 152 atoms): 47 to 369 s each on 16 vCPUs (AMD EPYC, Intel Xeon)."]}